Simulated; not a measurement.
{"material": "amorphous Ge₃₄Si₁₀Se₃₉.₂Te₁₆.₈", "family": "chalcogenide glasses", "design": {"Ge": 34, "As": 0, "Sb": 0, "Si": 10, "Ga": 0, "chalcogens": {"Se": 70, "Te": 30}}, "nominal_atomic_percent": {"Ge": 34, "Si": 10, "Se": 39.2, "Te": 16.8}, "method": "One small cell of this glass, which a learned potential quenched from the melt. r²SCAN-D3 in the DFT code relaxed the atoms without spin, in a cell whose volume the potential had set, and HSE06 was run on the result. A gap lies between a cell's highest filled and lowest empty levels at Γ. The gap without tail states leaves about four orbitals per hundred atoms out of each band. The formation energy is from the elements' crystals, with no correction. The quench is many orders of magnitude faster than any real melt's, and the glass has no hydrogen or pores, so a deposited film may be denser or lighter. This composition may crystallise or unmix when it is really melted. In tests r²SCAN-D3 lowered the potential's resting cells by 20 to 75 meV/atom, so the potential's structures are approximate.", "check_against_measurements": "None of these values has been checked against measurements.", "atoms_in_the_cell": {"Ge": 28, "Se": 32, "Si": 8, "Te": 14}, "shows_crystalline_order": false, "formation_energy_ev_per_atom": -0.137, "r2scan_gap_ev": 0.111, "r2scan_gap_without_tail_states_ev": 1.312, "hse06_gap_ev": 0.186, "hse06_gap_without_tail_states_ev": 1.665, "relaxation": {"converged": true, "steps": 13, "energy_change_ev": -2.346, "largest_force_left_ev_per_angstrom": 0.053}, "structure_from_the_learned_potential": {"cubic_cell_side_angstrom": 13.461, "positions_angstrom": {"Ge": [[7.149, 11.648, 0.084], [1.648, 2.488, 1.79], [10.352, 3.543, 5.279], [4.299, 4.336, 2.726], [3.287, 8.535, 10.957], [9.525, 13.13, 7.8], [2.216, 5.402, 12.691], [8.232, 10.962, 7.606], [6.417, 4.399, 8.173], [8.526, 8.776, 4.4], [11.57, 4.75, 10.579], [0.62, 10.067, 5.068], [0.825, 4.312, 10.791], [9.386, 1.247, 5.79], [5.92, 3.66, 4.66], [1.193, 6.019, 3.018], [8.822, 5.449, 2.454], [12.313, 1.257, 10.924], [11.328, 7.976, 5.028], [3.574, 8.92, 3.815], [0.671, 10.845, 11.039], [5.991, 0.443, 9.619], [7.588, 5.481, 4.563], [9.899, 11.94, 3.125], [7.837, 3.114, 11.7], [3.115, 9.846, 8.599], [5.709, 6.799, 8.806], [12.04, 11.926, 7.979]], "Se": [[7.736, 8.499, 11.686], [3.833, 11.474, 6.753], [2.203, 3.852, 3.921], [11.931, 6.249, 8.664], [1.258, 9.891, 2.668], [11.72, 10.461, 5.176], [1.581, 4.312, 8.453], [4.591, 3.93, 6.6], [2.331, 13.288, 3.953], [10.977, 0.369, 4.276], [8.401, 9.025, 1.905], [2.261, 12.701, 0.403], [2.711, 12.236, 10.316], [8.21, 13.448, 1.606], [8.42, 0.972, 9.521], [12.718, 4.053, 5.548], [9.115, 5.287, 6.38], [6.485, 7.529, 4.908], [3.869, 3.006, 0.787], [6.34, 10.59, 9.079], [12.069, 12.354, 10.54], [4.384, 9.796, 12.72], [5.627, 13.357, 12.281], [4.586, 6.496, 10.908], [9.054, 11.831, 12.006], [10.257, 3.652, 2.837], [11.931, 7.945, 2.613], [10.664, 6.946, 12.989], [11.575, 12.007, 1.24], [9.204, 8.777, 8.095], [8.785, 5.098, 10.314], [4.78, 10.731, 2.624]], "Si": [[1.864, 12.023, 5.833], [8.593, 6.439, 12.157], [9.965, 7.395, 1.68], [12.881, 4.402, 7.778], [7.339, 8.544, 9.413], [9.958, 13.12, 0.146], [3.803, 11.951, 12.31], [2.732, 11.655, 2.396]], "Te": [[0.123, 4.59, 0.837], [6.931, 1.246, 4.839], [7.179, 5.099, 0.353], [11.35, 2.58, 8.782], [0.381, 9.722, 8.55], [1.315, 1.821, 11.409], [0.638, 7.514, 5.711], [3.768, 7.591, 7.259], [3.602, 6.855, 1.895], [10.768, 1.969, 12.925], [1.047, 7.742, 12.066], [5.377, 3.069, 10.344], [0.501, 0.156, 7.233], [7.466, 11.124, 5.129]]}}, "structure_relaxed_by_dft": {"cubic_cell_side_angstrom": 13.461, "positions_angstrom": {"Ge": [[7.235, 11.988, 0.005], [1.541, 2.437, 0.934], [9.943, 3.562, 5.306], [3.977, 3.931, 3.091], [3.674, 8.864, 10.848], [9.547, 13.402, 8.083], [2.122, 5.878, 12.206], [8.098, 11.326, 7.524], [6.527, 4.194, 8.305], [8.537, 9.012, 4.37], [11.638, 4.774, 10.728], [0.627, 9.917, 4.852], [0.858, 4.482, 10.536], [9.213, 1.217, 5.871], [5.795, 3.599, 4.793], [1.315, 5.875, 3.104], [8.563, 5.517, 2.442], [12.765, 1.182, 11.151], [11.097, 7.941, 5.298], [4.063, 8.533, 4.23], [0.829, 10.897, 10.861], [5.589, 0.646, 9.738], [7.21, 5.62, 4.489], [9.862, 12.194, 3.031], [7.764, 3.021, 11.758], [3.089, 9.341, 8.367], [5.912, 6.736, 8.842], [12.103, 11.424, 7.642]], "Se": [[8.207, 8.623, 11.426], [3.812, 11.086, 6.846], [1.83, 3.667, 4.067], [11.725, 6.051, 8.563], [1.08, 9.74, 2.517], [11.777, 10.511, 5.212], [1.489, 4.107, 8.191], [4.575, 3.794, 6.794], [2.571, 12.939, 3.92], [10.904, 0.516, 4.349], [8.346, 9.161, 1.895], [2.271, 12.302, 0.408], [2.77, 12.319, 10.325], [8.426, 0.304, 1.448], [7.893, 1.39, 9.314], [12.348, 3.869, 5.519], [8.849, 5.494, 6.241], [6.452, 7.858, 5.082], [4.027, 2.83, 1.016], [6.352, 10.797, 9.151], [12.288, 12.355, 10.917], [5.06, 10.082, 12.352], [5.501, 0.215, 12.42], [4.804, 6.763, 11.018], [9.07, 12.15, 11.825], [9.822, 3.557, 2.886], [11.754, 7.541, 2.932], [10.594, 6.845, 13.196], [11.639, 11.996, 1.245], [9.134, 9.139, 7.855], [8.731, 5.0, 10.484], [4.813, 10.191, 2.45]], "Si": [[1.901, 11.768, 5.781], [8.567, 6.506, 12.176], [9.822, 7.437, 1.8], [12.736, 4.227, 7.725], [7.352, 8.713, 9.269], [10.17, 13.184, 0.04], [3.913, 12.037, 12.281], [2.826, 11.223, 2.392]], "Te": [[0.348, 4.978, 0.642], [6.804, 1.139, 4.717], [6.981, 5.277, 0.319], [11.472, 2.48, 9.176], [0.427, 9.375, 8.549], [1.755, 2.148, 11.481], [0.658, 7.43, 5.617], [3.735, 7.054, 7.379], [3.83, 6.507, 2.309], [11.146, 2.046, 12.984], [1.519, 8.447, 12.364], [5.21, 3.282, 10.564], [0.412, 13.328, 7.021], [7.255, 11.293, 5.022]]}}, "run_times": ["a learned potential's quench at 0.5 K/ps in LAMMPS, 4 melts to a run, 4 runs (399 to 400 atoms): 4,878 to 6,644 s each on 4 vCPUs (AMD EPYC, Intel Xeon).", "a learned potential's quench of 6 small cells in LAMMPS (79 atoms): 199 s on 4 vCPUs (AMD EPYC).", "r²SCAN-D3 relaxation, 6 runs (79 to 82 atoms): 80 to 179 s each on 16 vCPUs (AMD EPYC, Intel Xeon).", "r²SCAN-D3 single point, 6 runs (79 to 82 atoms): 8 to 17 s each on 16 vCPUs (AMD EPYC, Intel Xeon).", "HSE06 single point, 6 runs (79 to 82 atoms): 24 to 44 s each on 16 vCPUs (AMD EPYC)."]}